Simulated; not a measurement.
{"material": "P2₁/c Ba₂TiO₄(10-1) on P2₁/m ZrS₃(001)", "family": "junctions of semiconductors and insulators", "design": {"substrate": "ZrS3", "film": "Ba2TiO4", "fit": 1}, "method": "One abrupt interface between two stoichiometric slabs in vacuum, at 0 K, with the film strained to the substrate. Indices are on the axes of each space group's standard setting. Each crystal was relaxed beforehand in r²SCAN+rVV10 in VASP. The learned potential PET-MAD ranked its faces and endings, and with D3 chose the arrangement, and but for magnetic metals and some other magnets set the film's thinning and inner displacements and each slab's far face, which DFT holds as they are. r²SCAN+rVV10 in our DFT code (PAW, 480 eV, dipole correction) relaxed up to 6 Å on each side of the interface, and the same atoms of each slab alone, for up to three pairs of endings. The values are those of the pair with the highest work of separation less the cost of its two cuts, which is the potential's less what the bare slabs gain in DFT. Band edges are those of the unstrained bulk crystals in HSE06, plus any spin–orbit shift from r²SCAN in VASP, lined up by the atoms' potentials in each slab's middle, and followed to the interface along any field there.", "check_against_measurements": {"summary": "The valence offsets were compared with published measurements on 103 pairs, whatever face was measured, and the conduction offsets on 40, many of them derived from measured gaps. They were 0.91 and 0.93 eV off (root mean square). Half of the valence offsets were within 0.38 eV, but 19 missed by over 1 eV, and the worst by 3.9 eV. Sorted afterwards, those with a face that is said to be made neutral by a partly filled plane, or with a warning of a field, did no better than predicting no change, and those with a gap of over 6 eV were about 1.2 eV off. The work and the dipole are unchecked. About a fifth of the library was added after this comparison: most of its magnets, ordered alloys and semimetals, every crystal of over 24 atoms, and those with Pr, Nd or a noble gas.", "properties": {"valence offset": {"bar": "missed, with a mean error in a change of 0.92 eV, against a bar of 0.35 and 1.76 for predicting no change", "least_change_taken_as_resolved": "0.95 eV"}, "conduction offset": {"bar": "missed, with a mean error in a change of 0.70 eV, against a bar of 0.35 and 1.42 for predicting no change", "least_change_taken_as_resolved": "0.95 eV"}}}, "warnings": ["Only those faces of Ba₂TiO₄ that have small cells were tried, so it may have one of lower energy.", "Nothing tests how far the two crystals would react in time, or whether this interface could be grown. Other faces, endings or oxygen contents can give very different values."], "caution": "Some of these results are doubtful; see the notes after them.", "substrate": {"formula": "ZrS3", "space_group": "P2_1/m", "lattice_lengths_A": [5.143, 3.637, 9.022], "face": "(001)", "cells_in_the_ending": 1, "outer_planes_before_relaxing": "S₂, Zr at 1.6 Å, S at 2.5 Å", "on_the_relaxed_bare_face": "each element's outermost atom lies at a depth of 0.0 Å for S and 1.6 Å for Zr", "hse06_gap_eV": 1.97, "r2scan_rvv10_gap_without_spin_orbit_coupling_eV": 1.43, "spin_orbit_coupling_included": true, "bare_ionisation_energy_eV": 6.61, "bare_electron_affinity_eV": 4.64}, "film": {"formula": "Ba2TiO4", "space_group": "P2_1/c", "lattice_lengths_A": [6.095, 7.654, 11.82], "face": "(10-1)", "cells_in_the_ending": 1, "outer_planes_before_relaxing": "O₂, O₂ at 1.2 Å, Ba₄Ti₂ at 1.5 Å, O₂ at 1.8 Å (the cut goes through a plane of O₄, and leaves it partly filled, with O₂)", "on_the_relaxed_bare_face": "each element's outermost atom lies at a depth of 0.0 Å for O, 0.6 Å for Ba and 1.3 Å for Ti", "note": "The lattice lengths are the unstrained crystal's, and the bare levels the strained film's.", "hse06_gap_eV": 5.76, "r2scan_rvv10_gap_without_spin_orbit_coupling_eV": 4.77, "spin_orbit_coupling_included": true, "bare_ionisation_energy_eV": 6.12, "bare_electron_affinity_eV": 0.35}, "fit": "1 cell of Ba₂TiO₄(10-1) on 4 of ZrS₃(001), with [010] along [010], in 74.8 Å² and 180 atoms; the film is strained by −2.0% and −5.0% in the plane and +3.4% along its normal", "values": {"valence_offset_eV": 0.13, "conduction_offset_eV": 3.93, "work_of_separation_J_per_m2": 0.36, "shortest_distance_across_A": 3.02, "interface_dipole_eV": -0.36, "alignment": "between types I and II, as the two valence edges are nearly level"}, "standard_errors": {}, "definitions": {"valence_offset_eV": "The film's valence edge less the substrate's.", "conduction_offset_eV": "The film's conduction edge less the substrate's.", "work_of_separation_J_per_m2": "The energy to part the interface into two relaxed slabs, with the film still strained.", "shortest_distance_across_A": "The shortest distance between an atom of the substrate and one of the film.", "interface_dipole_eV": "How far joining raises the film's levels against the substrate's, from where a common vacuum level puts them."}, "search": ["the learned potential PET-MAD, with D3's dispersion, relaxed 32 placings, and has a work of separation of 0.54 J/m² for this one", "ZrS₃ ends, before relaxing and in one cell of its face, in S₂, Zr at 1.6 Å, S at 2.5 Å", "Ba₂TiO₄ ends, before relaxing and in one cell of its face, in O₂, O₂ at 1.2 Å, Ba₄Ti₂ at 1.5 Å, O₂ at 1.8 Å (the cut goes through a plane of O₄, and leaves it partly filled, with O₂)"], "other_endings": [], "bonding": "shortest distance across 3.02 Å (O–S, the film's atom first); contacts within 1.17 times their covalent radii and 0.7 Å of both atoms' shortest: Ba–S 5.3 per nm² at 3.56–3.70 Å", "structure": {"cell_A": [[7.273, 0.0, 0.0], [0.0, 10.286, 0.0], [0.0, 0.0, 57.6]], "symbols": "S S Zr S S Zr S S S S Zr S S Zr S S S S Zr S S Zr S S S S Zr S S Zr S S S S Zr S S Zr S S S S Zr S S Zr S S S S Zr S S Zr S S S S Zr S S Zr S S S S Zr S S Zr S S S S Zr S S Zr S S S S Zr S S Zr S S S S Zr S S Zr S S O O O O Ba Ba Ti Ti Ba Ba O O O O O O O O Ba Ba Ti Ti Ba Ba O O O O O O O O Ba Ba Ti Ti Ba Ba O O O O O O O O Ba Ba Ti Ti Ba Ba O O O O O O O O Ba Ba Ti Ti Ba Ba O O O O O O O O Ba Ba Ti Ti Ba Ba O O O O", "substrate_atoms": 96, "positions_from_the_learned_potential_A": [[0.91, 5.06, 6.5], [0.9, 1.98, 6.51], [2.73, 0.95, 8.08], [2.73, 3.52, 8.99], [0.91, 0.94, 9.94], [0.91, 3.52, 10.85], [2.73, 2.47, 12.41], [2.73, 4.54, 12.43], [0.91, 1.09, 15.45], [0.91, 3.15, 15.47], [2.73, 2.11, 17.03], [2.73, 4.68, 17.93], [0.91, 2.11, 18.9], [0.91, 4.68, 19.8], [2.73, 3.64, 21.36], [2.73, 0.56, 21.38], [0.91, 2.25, 24.4], [0.91, 4.31, 24.42], [2.73, 3.27, 25.98], [2.73, 0.7, 26.9], [0.91, 3.27, 27.85], [0.91, 0.71, 28.74], [2.75, 4.83, 30.33], [2.72, 1.74, 30.4], [0.91, 10.2, 6.5], [0.9, 7.12, 6.51], [2.73, 6.09, 8.08], [2.73, 8.66, 8.99], [0.91, 6.08, 9.94], [0.91, 8.66, 10.85], [2.73, 7.62, 12.41], [2.73, 9.68, 12.43], [0.91, 6.23, 15.45], [0.91, 8.29, 15.47], [2.73, 7.25, 17.03], [2.73, 9.82, 17.93], [0.91, 7.25, 18.9], [0.91, 9.82, 19.8], [2.73, 8.78, 21.36], [2.73, 5.7, 21.38], [0.91, 7.39, 24.4], [0.91, 9.46, 24.42], [2.73, 8.42, 25.98], [2.73, 5.84, 26.88], [0.91, 8.42, 27.85], [0.92, 5.83, 28.74], [2.7, 9.96, 30.37], [2.75, 6.89, 30.27], [4.55, 5.06, 6.5], [4.54, 1.98, 6.51], [6.36, 0.95, 8.08], [6.36, 3.52, 8.99], [4.54, 0.94, 9.94], [4.55, 3.52, 10.85], [6.36, 2.47, 12.41], [6.36, 4.54, 12.43], [4.55, 1.09, 15.45], [4.55, 3.15, 15.47], [6.36, 2.11, 17.03], [6.36, 4.68, 17.93], [4.55, 2.11, 18.9], [4.55, 4.68, 19.8], [6.36, 3.64, 21.36], [6.36, 0.56, 21.38], [4.55, 2.25, 24.4], [4.55, 4.31, 24.42], [6.36, 3.27, 25.98], [6.36, 0.71, 26.91], [4.55, 3.26, 27.85], [4.52, 0.71, 28.75], [6.37, 4.82, 30.32], [6.37, 1.74, 30.37], [4.55, 10.2, 6.5], [4.54, 7.12, 6.51], [6.36, 6.09, 8.08], [6.36, 8.66, 8.99], [4.54, 6.08, 9.94], [4.55, 8.66, 10.85], [6.36, 7.62, 12.41], [6.36, 9.68, 12.43], [4.55, 6.23, 15.45], [4.55, 8.29, 15.47], [6.36, 7.25, 17.03], [6.36, 9.82, 17.93], [4.55, 7.25, 18.9], [4.55, 9.82, 19.8], [6.36, 8.78, 21.36], [6.36, 5.7, 21.38], [4.55, 7.39, 24.4], [4.55, 9.46, 24.42], [6.36, 8.42, 25.98], [6.38, 5.84, 26.88], [4.55, 8.43, 27.85], [4.56, 5.84, 28.72], [6.34, 9.96, 30.3], [6.37, 6.87, 30.25], [3.53, 4.23, 51.1], [7.2, 2.55, 50.82], [0.18, 9.91, 50.22], [6.12, 5.56, 50.27], [6.05, 7.97, 49.7], [1.13, 4.62, 49.96], [0.65, 1.31, 49.76], [4.43, 5.1, 49.81], [4.66, 2.08, 50.59], [2.44, 8.9, 49.27], [2.47, 1.33, 49.62], [3.55, 6.6, 49.32], [4.32, 3.92, 48.41], [0.07, 1.71, 48.08], [4.74, 9.18, 47.97], [0.66, 7.58, 47.95], [1.1, 4.76, 47.2], [2.28, 9.99, 46.84], [2.45, 2.44, 46.89], [7.11, 9.88, 46.54], [0.4, 6.34, 46.62], [4.0, 9.79, 46.44], [3.55, 6.26, 46.59], [6.04, 3.37, 46.44], [5.96, 6.13, 46.28], [4.72, 1.1, 46.0], [4.39, 8.61, 45.12], [1.2, 6.76, 45.03], [3.67, 3.92, 44.95], [0.48, 2.06, 44.86], [0.1, 9.66, 43.91], [6.2, 4.58, 43.68], [6.1, 7.32, 43.58], [1.34, 4.45, 43.46], [0.82, 0.96, 43.46], [4.47, 4.4, 43.37], [4.98, 0.91, 43.38], [2.47, 8.33, 43.25], [2.56, 0.79, 43.15], [3.73, 5.98, 42.92], [4.12, 3.29, 41.98], [0.03, 1.44, 41.88], [4.84, 8.88, 41.81], [0.76, 7.02, 41.72], [1.13, 4.33, 40.76], [2.31, 9.54, 40.53], [2.41, 2.0, 40.44], [7.17, 9.41, 40.31], [0.41, 5.93, 40.31], [4.04, 9.36, 40.23], [3.53, 5.88, 40.23], [6.04, 3.01, 40.11], [5.94, 5.75, 40.01], [4.77, 0.67, 39.78], [4.39, 8.26, 38.83], [1.2, 6.41, 38.74], [3.67, 3.56, 38.66], [0.48, 1.7, 38.57], [0.15, 9.25, 37.7], [6.19, 4.17, 37.47], [6.09, 6.94, 37.25], [1.33, 4.05, 37.07], [0.86, 0.56, 37.22], [4.49, 3.97, 37.04], [5.03, 0.49, 37.12], [2.41, 7.89, 36.82], [2.58, 0.36, 36.83], [3.78, 5.55, 36.51], [4.2, 2.72, 35.73], [0.13, 1.16, 35.68], [4.8, 8.62, 35.76], [0.68, 6.27, 35.52], [1.26, 3.72, 34.31], [2.46, 8.85, 34.15], [2.45, 1.41, 34.33], [0.28, 8.43, 32.93], [0.32, 5.27, 34.04], [4.28, 8.95, 34.05], [3.58, 5.7, 33.7], [6.14, 2.33, 33.81], [5.88, 4.78, 33.82], [4.71, 0.35, 33.6], [5.06, 7.7, 33.04], [1.07, 6.15, 32.7]], "relaxed_positions_A": [[0.91, 5.06, 6.5], [0.9, 1.98, 6.51], [2.73, 0.95, 8.08], [2.73, 3.52, 8.99], [0.91, 0.94, 9.94], [0.91, 3.52, 10.85], [2.73, 2.47, 12.41], [2.73, 4.54, 12.43], [0.91, 1.09, 15.45], [0.91, 3.15, 15.47], [2.73, 2.11, 17.03], [2.73, 4.68, 17.93], [0.91, 2.11, 18.9], [0.91, 4.68, 19.8], [2.73, 3.64, 21.36], [2.73, 0.56, 21.38], [0.91, 2.25, 24.4], [0.91, 4.31, 24.42], [2.73, 3.27, 25.98], [2.73, 0.7, 26.9], [0.91, 3.26, 27.85], [0.92, 0.7, 28.76], [2.76, 4.84, 30.35], [2.73, 1.74, 30.37], [0.91, 10.2, 6.5], [0.9, 7.12, 6.51], [2.73, 6.09, 8.08], [2.73, 8.66, 8.99], [0.91, 6.08, 9.94], [0.91, 8.66, 10.85], [2.73, 7.62, 12.41], [2.73, 9.68, 12.43], [0.91, 6.23, 15.45], [0.91, 8.29, 15.47], [2.73, 7.25, 17.03], [2.73, 9.82, 17.93], [0.91, 7.25, 18.9], [0.91, 9.82, 19.8], [2.73, 8.78, 21.36], [2.73, 5.7, 21.38], [0.91, 7.39, 24.4], [0.91, 9.46, 24.42], [2.73, 8.42, 25.98], [2.74, 5.84, 26.86], [0.91, 8.42, 27.85], [0.92, 5.84, 28.75], [2.73, 9.95, 30.36], [2.76, 6.9, 30.24], [4.55, 5.06, 6.5], [4.54, 1.98, 6.51], [6.36, 0.95, 8.08], [6.36, 3.52, 8.99], [4.54, 0.94, 9.94], [4.55, 3.52, 10.85], [6.36, 2.47, 12.41], [6.36, 4.54, 12.43], [4.55, 1.09, 15.45], [4.55, 3.15, 15.47], [6.36, 2.11, 17.03], [6.36, 4.68, 17.93], [4.55, 2.11, 18.9], [4.55, 4.68, 19.8], [6.36, 3.64, 21.36], [6.36, 0.56, 21.38], [4.55, 2.25, 24.4], [4.55, 4.31, 24.42], [6.36, 3.27, 25.98], [6.36, 0.7, 26.9], [4.55, 3.26, 27.85], [4.54, 0.7, 28.77], [6.39, 4.83, 30.32], [6.38, 1.74, 30.35], [4.55, 10.2, 6.5], [4.54, 7.12, 6.51], [6.36, 6.09, 8.08], [6.36, 8.66, 8.99], [4.54, 6.08, 9.94], [4.55, 8.66, 10.85], [6.36, 7.62, 12.41], [6.36, 9.68, 12.43], [4.55, 6.23, 15.45], [4.55, 8.29, 15.47], [6.36, 7.25, 17.03], [6.36, 9.82, 17.93], [4.55, 7.25, 18.9], [4.55, 9.82, 19.8], [6.36, 8.78, 21.36], [6.36, 5.7, 21.38], [4.55, 7.39, 24.4], [4.55, 9.46, 24.42], [6.36, 8.42, 25.98], [6.38, 5.84, 26.86], [4.55, 8.43, 27.85], [4.57, 5.84, 28.74], [6.37, 9.95, 30.35], [6.38, 6.89, 30.26], [3.51, 4.21, 51.0], [7.18, 2.53, 50.73], [0.16, 9.89, 50.12], [6.1, 5.54, 50.18], [6.03, 7.95, 49.6], [1.11, 4.6, 49.87], [0.63, 1.29, 49.66], [4.41, 5.08, 49.72], [4.64, 2.06, 50.5], [2.42, 8.88, 49.18], [2.45, 1.31, 49.52], [3.53, 6.58, 49.23], [4.3, 3.9, 48.32], [0.05, 1.69, 47.98], [4.72, 9.16, 47.88], [0.64, 7.56, 47.85], [1.08, 4.74, 47.1], [2.26, 9.97, 46.75], [2.43, 2.42, 46.79], [7.09, 9.86, 46.45], [0.38, 6.32, 46.53], [3.98, 9.77, 46.34], [3.53, 6.24, 46.49], [6.02, 3.35, 46.35], [5.94, 6.1, 46.19], [4.7, 1.08, 45.9], [4.37, 8.59, 45.03], [1.18, 6.74, 44.93], [3.65, 3.9, 44.86], [0.46, 2.04, 44.77], [0.08, 9.63, 43.81], [6.18, 4.56, 43.59], [6.08, 7.3, 43.49], [1.32, 4.43, 43.36], [0.81, 0.94, 43.37], [4.45, 4.38, 43.28], [4.96, 0.89, 43.28], [2.45, 8.31, 43.16], [2.54, 0.77, 43.06], [3.71, 5.96, 42.83], [4.1, 3.27, 41.89], [0.01, 1.42, 41.79], [4.82, 8.86, 41.71], [0.74, 7.0, 41.62], [1.11, 4.31, 40.67], [2.29, 9.52, 40.44], [2.39, 1.98, 40.34], [7.15, 9.39, 40.22], [0.39, 5.91, 40.22], [4.02, 9.34, 40.14], [3.51, 5.86, 40.14], [6.02, 2.99, 40.02], [5.92, 5.73, 39.92], [4.75, 0.65, 39.69], [4.37, 8.24, 38.74], [1.18, 6.39, 38.64], [3.65, 3.54, 38.57], [0.46, 1.68, 38.48], [0.15, 9.21, 37.59], [6.16, 4.16, 37.34], [6.06, 6.91, 37.23], [1.31, 4.08, 37.07], [0.84, 0.53, 37.14], [4.45, 3.95, 36.97], [5.02, 0.42, 37.05], [2.44, 7.9, 36.8], [2.57, 0.36, 36.77], [3.74, 5.54, 36.45], [4.21, 2.7, 35.64], [0.1, 1.06, 35.56], [4.9, 8.58, 35.45], [0.58, 6.42, 35.39], [1.27, 3.79, 34.29], [2.34, 9.0, 34.14], [2.41, 1.47, 34.28], [-0.0, 8.43, 33.51], [0.32, 5.31, 33.95], [4.13, 9.0, 33.83], [3.56, 5.72, 33.74], [6.09, 2.36, 33.84], [5.88, 4.84, 33.65], [4.62, 0.4, 33.36], [4.74, 7.75, 32.72], [1.06, 6.27, 32.65]], "largest_force_eV_per_A": 0.07}, "notes_on_the_results": {"warnings": ["In the slab of Ba₂TiO₄, the elements' potentials have shifted from the bulk's by amounts that differ by 0.31 eV, and their mean places its edges.", "Ba₂TiO₄'s bare levels, and so the dipole, are those of its partly filled plane, and may be far from a real surface's. So may the line-up, where the crystals hardly bond."]}, "run_times": ["structure search with the learned potential PET-MAD and D3 (180 atoms): 460 s on 16 vCPUs (AMD EPYC).", "r²SCAN+rVV10 potentials and edges of a bulk crystal in our DFT code, 2 runs (8 to 28 atoms): 8 to 15 s each on 16 vCPUs (AMD EPYC).", "HSE06 band edges of a bulk crystal in our DFT code (8 atoms): 9 s on 16 vCPUs (AMD EPYC).", "HSE06 band edges of a bulk crystal in our DFT code (28 atoms): 9 s on 60 vCPUs (AMD EPYC).", "r²SCAN+rVV10 relaxation of a slab in our DFT code, 3 runs (84 to 180 atoms): 40 to 474 s each on 16 vCPUs (AMD EPYC).", "r²SCAN+rVV10 single point of a slab in our DFT code, 3 runs (84 to 180 atoms): 26 to 196 s each on 16 vCPUs (AMD EPYC, Intel Xeon)."]}